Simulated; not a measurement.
{"material": "P4/mmm TiAlN₂(001) [rock salt (100)] on Pnma GdAlO₃(100)", "family": "metals on semiconductors and insulators", "design": {"substrate": "GdAlO3", "film": "TiAlN2", "fit": 1}, "method": "One abrupt interface between two stoichiometric slabs in vacuum, at 0 K, with the film strained to the substrate. Indices are on the axes of each space group's standard setting. Each crystal was relaxed beforehand in r²SCAN+rVV10 in VASP. The learned potential PET-MAD ranked its faces and endings, and with D3 chose the arrangement, and but for magnetic metals and some other magnets set the film's thinning and inner displacements and each slab's far face, which DFT holds as they are. r²SCAN+rVV10 in our DFT code (PAW, 480 eV, dipole correction) relaxed up to 6 Å on each side of the interface, and the same atoms of each slab alone, for up to three pairs of endings. The values are those of the pair with the highest work of separation less the cost of its two cuts, which is the potential's less what the bare slabs gain in DFT. Band edges are those of the unstrained bulk crystals in HSE06, plus any spin–orbit shift from r²SCAN in VASP, lined up by the atoms' potentials in each slab's middle, and followed to the interface along any field there.", "check_against_measurements": {"summary": "The barriers were compared with published measurements on 249 pairs, whatever face was measured and with a pair's two barriers related by its measured gap, and were 0.45 eV off for electrons and 0.53 for holes (root mean square), with the largest misses on wide gaps. Their differences between two substrates under one metal beat predicting none, though for electrons only narrowly without the gaps of over 5 eV, but those between two metals on one substrate didn't: they were 0.44 eV off against 0.38, though 70% of those measured at 0.2 eV or more had the right sign. The works were compared with those of 62 pairs, mostly from liquid drops on ceramics or glass and then raised by 28% (the median by which the solid metals' calculated surface energies exceed their liquids' measured surface tensions), and were 0.76 J/m² too high on average, most of all on nitrides, SiC and diamond, and their differences were worse than predicting none (1.04 against 0.54 J/m²). The dipole is unchecked. Where two metals' barriers were calculated to differ by 0.65 eV or more, the measured difference was typically a third of that, so a ranking of metals is the calculation's, and may not hold in real contacts. The 25 electron barriers that were calculated at 0.6 eV or less, with 1.5 eV or more for holes, were 0.5 eV too low on average. About a fifth of the library was added after this comparison: most of its magnets, ordered alloys and semimetals, every crystal of over 24 atoms, and those with Pr, Nd or a noble gas. Eleven electron barriers with those metals, seven of them Cr's, were then 0.77 eV off, or 0.43 without Cr on BN, which was 2.2 eV too low. Three more were stopped unfinished.", "properties": {"electron barrier": {"bar": "missed, with an error in a change of substrate of 0.63 eV, against a bar of 0.40 and 1.31 for predicting no change", "least_change_taken_as_resolved": "0.65 eV"}, "hole barrier": {"bar": "missed, with an error in a change of substrate of 0.80 eV, against a bar of 0.40 and 1.71 for predicting no change", "least_change_taken_as_resolved": "0.8 eV"}}, "failed": {"a barrier's change between two metals on one substrate": "an error of 0.44 eV, against a bar of 0.40 and 0.38 for predicting no change", "work of separation": "an error in a change of 1.04 J/m², against a bar of 0.45 and 0.54 for predicting no change"}}, "known_limit": "Against measurements of liquid metals on crystals with a gap, this method's works of separation did worse than predicting no change. They are those of ideal, clean faces, and can be many times the measured ones, above all on diamond, SiC and nitrides. Where our DFT code holds a lanthanide's 4f shell in the core, it uses pslibrary's PAW files with an added f projector. That projector was set by agreement with VASP, so a repeat in VASP isn't wholly independent.", "warnings": ["Under this face, TiAlN₂'s ordered cell has planes with unlike shares of Al and Ti, where a random alloy's are alike. So its bare levels and the values belong to this ordering and ending, and needn't be the alloy's.", "The 4f electrons of Gd are held in the core, as for a trivalent atom, by pslibrary's PAW files with an added f projector that was set by agreement with VASP.", "TiAlN₂ is a small ordered cell, which stands for a crystal whose mixed atoms are usually disordered.", "Nothing tests how far the two crystals would react in time, or whether this interface could be grown. Other faces, endings or oxygen contents can give very different values."], "caution": "Some of these results are doubtful; see the notes after them.", "substrate": {"formula": "GdAlO3", "space_group": "Pnma", "lattice_lengths_A": [5.278, 7.403, 5.214], "face": "(100)", "cells_in_the_ending": 1, "outer_planes_before_relaxing": "O₂, GdAl₂O₂ at 1.1 Å, Gd at 1.3 Å, O₂ at 2.3 Å", "on_the_relaxed_bare_face": "each element's outermost atom lies at a depth of 0.0 Å for O, 0.7 Å for Gd and 1.0 Å for Al", "hse06_gap_eV": 6.84, "r2scan_rvv10_gap_without_spin_orbit_coupling_eV": 5.81, "spin_orbit_coupling_included": true, "bare_ionisation_energy_eV": 7.83, "bare_electron_affinity_eV": 0.99}, "film": {"formula": "TiAlN2", "space_group": "P4/mmm", "lattice_lengths_A": [2.923, 2.923, 4.207], "face": "(001)", "cells_in_the_ending": 1, "outer_planes_before_relaxing": "AlN, TiN at 2.1 Å", "on_the_relaxed_bare_face": "each element's outermost atom lies at a depth of 0.0 Å for N, 0.1 Å for Al and 2.2 Å for Ti", "note": "The lattice lengths are the unstrained crystal's, and the bare levels the strained film's.", "bare_work_function_eV": 2.6}, "fit": "9 cells of TiAlN₂(001) on 2 of GdAlO₃(100), with [1-30] along [01-1], in 77.2 Å² and 248 atoms; the film is strained by +3.2% and −2.8% in the plane and +0.0% along its normal", "values": {"electron_barrier_eV": 1.83, "hole_barrier_eV": 5.01, "work_of_separation_J_per_m2": 1.74, "shortest_distance_across_A": 1.8, "interface_dipole_eV": -0.22}, "standard_errors": {"work_of_separation_J_per_m2": 0.01, "electron_barrier_eV": 0.08, "hole_barrier_eV": 0.08, "interface_dipole_eV": 0.53, "shortest_distance_across_A": 0.09}, "definitions": {"electron_barrier_eV": "The substrate's conduction edge less the Fermi level.", "hole_barrier_eV": "The Fermi level less the substrate's valence edge.", "work_of_separation_J_per_m2": "The energy to part the interface into two relaxed slabs, with the film still strained.", "shortest_distance_across_A": "The shortest distance between an atom of the substrate and one of the film.", "interface_dipole_eV": "How far joining raises the film's levels against the substrate's, from where a common vacuum level puts them.", "standard_errors": "Rough allowances for tied endings, a field in a slab, charge in r²SCAN's bands or a semimetal's gap on the k-mesh. They aren't statistical, and leave out the method's own error."}, "search": ["the learned potential PET-MAD, with D3's dispersion, relaxed 32 placings of 2 pairs of endings, and has a work of separation of 1.99 J/m² for this one", "GdAlO₃ ends, before relaxing and in one cell of its face, in O₂, GdAl₂O₂ at 1.1 Å, Gd at 1.3 Å, O₂ at 2.3 Å", "TiAlN₂ ends, before relaxing and in one cell of its face, in AlN, TiN at 2.1 Å", "TiAlN₂'s indices are on its ordered cell's axes, and its (001) is the (100) face of its parent rock salt", "the potential has no spin, and was given Y in place of Gd"], "other_endings": ["in the same DFT with TiAlN₂ ending in TiN, AlN at 2.1 Å, which ranks 0.01 J/m² behind: electron barrier 1.99 eV, hole barrier 4.84 eV, dipole −1.29 eV and work of separation 1.73 J/m², with a bare work function of 1.69 eV for TiAlN₂ and Ti–O nearest across (its joined cell's furthest atom, of O, moved 0.48 Å)", "another pair of endings ties with the first, in this ranking or in the potential's alone, so its values could have come first"], "bonding": "shortest distance across 1.80 Å (Al–O, the film's atom first); contacts within 1.17 times their covalent radii and 0.7 Å of both atoms' shortest: Al–O 9.1 per nm² at 1.80–2.07 Å, N–Al 1.3 per nm² at 2.04 Å, N–Gd 5.2 per nm² at 2.53–2.94 Å, Al–Gd 1.3 per nm² at 2.85 Å", "structure": {"cell_A": [[5.214, 7.403, 0.0], [-5.214, 7.403, 0.0], [0.0, 0.0, 43.2]], "symbols": "O O Gd O Al Al O Gd O O O O Gd O Al Al O Gd O O O O Gd O Al Al O Gd O O O O Gd O Al Al O Gd O O O O Gd O Al Al O Gd O O O O Gd O Al Al O Gd O O O O Gd O Al Al O Gd O O O O Gd O Al Al O Gd O O O O Gd O Al Al O Gd O O O O Gd O Al Al O Gd O O O O Gd O Al Al O Gd O O O O Gd O Al Al O Gd O O O O Gd O Al Al O Gd O O O O Gd O Al Al O Gd O O Ti N Al N Ti N Al N Ti N Al N Ti N Al N Ti N Al N Ti N Al N Ti N Al N Ti N Al N Ti N Al N Ti N Al N Ti N Al N Ti N Al N Ti N Al N Ti N Al N Ti N Al N Ti N Al N Ti N Al N Ti N Al N Ti N Al N Ti N Al N Ti N Al N Ti N Al N Ti N Al N Ti N Al N Ti N Al N Ti N Al N Ti N Al N", "substrate_atoms": 140, "positions_from_the_learned_potential_A": [[-1.66, 10.99, 6.73], [-1.65, 7.52, 6.73], [2.77, 5.55, 7.41], [0.44, 1.85, 7.46], [5.09, 7.5, 7.73], [-0.12, 3.61, 7.73], [-0.23, 12.96, 7.69], [-2.57, 9.26, 7.79], [1.51, 4.0, 8.67], [1.51, 7.11, 8.68], [-1.05, 10.79, 9.28], [-1.05, 7.71, 9.28], [0.11, 5.55, 10.01], [-3.04, 9.25, 10.17], [-2.61, 7.42, 10.27], [-2.61, 11.09, 10.27], [3.03, 5.55, 10.35], [-0.04, 9.25, 10.57], [1.1, 4.01, 11.39], [1.1, 7.09, 11.39], [-1.54, 10.79, 11.84], [-1.54, 7.72, 11.84], [2.56, 5.55, 12.7], [0.4, 1.85, 12.84], [0.0, 0.0, 12.92], [0.0, 3.7, 12.92], [-0.4, 12.95, 13.0], [-2.56, 9.25, 13.13], [1.49, 4.0, 14.05], [1.49, 7.1, 14.05], [-1.12, 10.8, 14.43], [-1.12, 7.7, 14.43], [0.05, 5.55, 15.34], [-3.0, 9.25, 15.48], [-2.61, 7.4, 15.56], [-2.61, 11.1, 15.56], [3.0, 5.55, 15.64], [-0.05, 9.25, 15.77], [1.12, 4.0, 16.69], [1.12, 7.1, 16.69], [-1.49, 10.8, 17.07], [-1.49, 7.7, 17.07], [2.56, 5.55, 17.98], [0.4, 1.85, 18.11], [0.0, 0.0, 18.2], [0.0, 3.7, 18.2], [-0.4, 12.95, 18.28], [-2.56, 9.25, 18.41], [1.52, 3.99, 19.33], [1.51, 7.1, 19.33], [-1.1, 10.77, 19.75], [-1.11, 7.74, 19.78], [0.1, 5.53, 20.54], [-3.05, 9.21, 20.84], [-2.66, 7.38, 20.78], [-2.6, 11.07, 20.87], [2.99, 5.51, 20.95], [-0.08, 9.24, 21.14], [1.04, 3.98, 21.95], [1.02, 7.09, 21.92], [-1.48, 10.71, 22.42], [-1.42, 7.69, 22.66], [2.4, 5.46, 23.25], [0.01, 1.75, 23.55], [-0.1, 14.58, 23.43], [0.03, 3.71, 23.68], [-0.69, 12.74, 23.96], [-2.88, 9.09, 23.61], [1.71, 3.61, 24.31], [1.96, 7.36, 24.27], [-1.66, 3.58, 6.73], [3.56, 7.52, 6.73], [-2.44, 5.55, 7.41], [0.44, 9.25, 7.46], [-0.12, 7.5, 7.73], [-0.12, 11.01, 7.73], [-0.23, 5.55, 7.69], [2.64, 9.26, 7.79], [1.51, 11.4, 8.67], [-3.7, 7.11, 8.68], [-1.05, 3.39, 9.28], [4.16, 7.71, 9.28], [0.11, 12.96, 10.01], [2.17, 9.25, 10.17], [2.6, 7.42, 10.27], [2.6, 11.09, 10.27], [-2.19, 5.55, 10.35], [-0.04, 1.85, 10.57], [1.1, 11.42, 11.39], [-4.12, 7.09, 11.39], [-1.54, 3.39, 11.84], [3.68, 7.72, 11.84], [-2.66, 5.55, 12.7], [0.4, 9.25, 12.84], [0.0, 7.4, 12.92], [-0.0, 11.1, 12.92], [-0.4, 5.55, 13.0], [2.66, 9.25, 13.13], [1.49, 11.4, 14.05], [-3.73, 7.1, 14.05], [-1.12, 3.4, 14.43], [4.1, 7.7, 14.43], [0.05, 12.95, 15.34], [2.21, 9.25, 15.48], [2.61, 7.4, 15.56], [2.61, 11.1, 15.56], [-2.21, 5.55, 15.64], [-0.05, 1.85, 15.77], [1.12, 11.4, 16.69], [-4.1, 7.1, 16.69], [-1.49, 3.4, 17.07], [3.73, 7.7, 17.07], [-2.66, 5.55, 17.98], [0.4, 9.25, 18.11], [0.0, 7.4, 18.2], [-0.0, 11.1, 18.2], [-0.4, 5.55, 18.28], [2.66, 9.25, 18.41], [1.53, 11.43, 19.32], [-3.71, 7.08, 19.3], [-1.11, 3.4, 19.76], [4.1, 7.71, 19.74], [-0.0, 12.97, 20.52], [2.24, 9.29, 20.9], [2.59, 7.37, 20.87], [-2.62, 3.77, 20.84], [-2.14, 5.61, 20.95], [-0.13, 1.87, 21.11], [1.05, 11.53, 21.88], [-4.17, 7.09, 21.9], [-1.42, 3.59, 22.46], [3.71, 7.55, 22.36], [-2.42, 5.66, 23.24], [0.45, 9.36, 23.46], [0.24, 7.52, 23.63], [0.13, 11.18, 23.4], [-0.13, 5.66, 23.99], [2.68, 9.36, 23.62], [1.92, 11.38, 24.26], [-3.82, 6.95, 24.31], [-0.33, 3.75, 36.42], [-2.36, 4.16, 36.47], [-2.36, 4.16, 34.42], [-0.33, 3.75, 34.42], [-0.33, 3.75, 32.35], [-2.35, 4.16, 32.35], [-2.36, 4.16, 30.27], [-0.33, 3.75, 30.25], [-0.35, 3.77, 28.16], [-2.37, 4.14, 28.21], [-2.56, 4.13, 26.02], [-0.49, 3.7, 25.84], [1.98, 5.39, 36.42], [-0.04, 5.81, 36.47], [-0.04, 5.81, 34.42], [1.99, 5.4, 34.42], [1.99, 5.4, 32.35], [-0.04, 5.81, 32.35], [-0.03, 5.79, 30.27], [1.98, 5.4, 30.27], [2.0, 5.4, 28.15], [-0.04, 5.78, 28.17], [-0.15, 5.75, 25.93], [2.1, 5.4, 26.11], [4.3, 7.04, 36.42], [2.27, 7.45, 36.47], [2.28, 7.45, 34.42], [4.31, 7.04, 34.42], [4.31, 7.04, 32.35], [2.28, 7.45, 32.35], [2.28, 7.45, 30.27], [4.31, 7.06, 30.28], [4.31, 7.05, 28.2], [2.28, 7.45, 28.2], [2.28, 7.41, 26.05], [4.35, 7.15, 26.03], [-3.81, 8.68, 36.42], [-0.62, 1.69, 36.47], [-0.62, 1.7, 34.42], [-3.8, 8.69, 34.42], [-3.8, 8.69, 32.35], [-0.62, 1.7, 32.35], [-0.62, 1.7, 30.27], [-3.81, 8.7, 30.28], [-3.79, 8.71, 28.22], [-0.61, 1.71, 28.17], [-0.51, 1.7, 26.17], [-3.71, 8.78, 26.14], [-1.49, 10.33, 36.42], [1.7, 3.34, 36.47], [1.7, 3.34, 34.42], [-1.49, 10.33, 34.42], [-1.49, 10.33, 32.35], [1.7, 3.34, 32.35], [1.7, 3.36, 30.27], [-1.49, 10.33, 30.28], [-1.48, 10.37, 28.23], [1.7, 3.36, 28.19], [1.86, 3.4, 26.1], [-1.41, 10.26, 26.0], [0.83, 11.98, 36.42], [-1.2, 12.39, 36.47], [-1.2, 12.39, 34.42], [0.83, 11.98, 34.42], [0.83, 11.98, 32.35], [-1.2, 12.39, 32.35], [-1.2, 12.4, 30.28], [0.83, 11.97, 30.3], [0.81, 11.99, 28.21], [-1.21, 12.41, 28.27], [-1.09, 12.52, 25.95], [0.73, 12.04, 26.27], [-2.07, 6.22, 36.42], [-4.1, 6.63, 36.47], [-4.09, 6.63, 34.42], [-2.07, 6.22, 34.42], [-2.06, 6.22, 32.35], [-4.09, 6.63, 32.35], [-4.09, 6.63, 30.27], [-2.06, 6.21, 30.28], [-2.07, 6.17, 28.2], [-4.09, 6.65, 28.23], [-4.03, 6.66, 26.09], [-2.08, 6.17, 26.1], [0.25, 7.86, 36.42], [-1.78, 8.27, 36.47], [-1.78, 8.28, 34.42], [0.25, 7.86, 34.42], [0.25, 7.86, 32.35], [-1.78, 8.28, 32.35], [-1.77, 8.27, 30.27], [0.25, 7.85, 30.27], [0.26, 7.8, 28.2], [-1.77, 8.27, 28.26], [-1.76, 8.25, 26.32], [0.11, 7.83, 26.01], [2.56, 9.51, 36.42], [0.54, 9.92, 36.47], [0.54, 9.92, 34.42], [2.57, 9.51, 34.42], [2.57, 9.51, 32.35], [0.54, 9.92, 32.35], [0.54, 9.92, 30.27], [2.57, 9.5, 30.26], [2.56, 9.5, 28.18], [0.53, 9.9, 28.21], [0.48, 9.85, 26.2], [2.49, 9.46, 26.05]], "relaxed_positions_A": [[-1.66, 10.99, 6.73], [-1.65, 7.52, 6.73], [2.77, 5.55, 7.41], [0.44, 1.85, 7.46], [5.09, 7.5, 7.73], [-0.12, 3.61, 7.73], [-0.23, 12.96, 7.69], [-2.57, 9.26, 7.79], [1.51, 4.0, 8.67], [1.51, 7.11, 8.68], [-1.05, 10.79, 9.28], [-1.05, 7.71, 9.28], [0.11, 5.55, 10.01], [-3.04, 9.25, 10.17], [-2.61, 7.42, 10.27], [-2.61, 11.09, 10.27], [3.03, 5.55, 10.35], [-0.04, 9.25, 10.57], [1.1, 4.01, 11.39], [1.1, 7.09, 11.39], [-1.54, 10.79, 11.84], [-1.54, 7.72, 11.84], [2.56, 5.55, 12.7], [0.4, 1.85, 12.84], [0.0, 0.0, 12.92], [0.0, 3.7, 12.92], [-0.4, 12.95, 13.0], [-2.56, 9.25, 13.13], [1.49, 4.0, 14.05], [1.49, 7.1, 14.05], [-1.12, 10.8, 14.43], [-1.12, 7.7, 14.43], [0.05, 5.55, 15.34], [-3.0, 9.25, 15.48], [-2.61, 7.4, 15.56], [-2.61, 11.1, 15.56], [3.0, 5.55, 15.64], [-0.05, 9.25, 15.77], [1.12, 4.0, 16.69], [1.12, 7.1, 16.69], [-1.49, 10.8, 17.07], [-1.49, 7.7, 17.07], [2.56, 5.55, 17.98], [0.4, 1.85, 18.11], [0.0, 0.0, 18.2], [0.0, 3.7, 18.2], [-0.4, 12.95, 18.28], [-2.56, 9.25, 18.41], [1.5, 3.99, 19.3], [1.5, 7.14, 19.33], [-1.11, 10.8, 19.71], [-1.13, 7.7, 19.68], [0.08, 5.53, 20.59], [-3.02, 9.23, 20.75], [-2.61, 7.39, 20.81], [-2.6, 11.07, 20.87], [2.96, 5.52, 20.9], [-0.09, 9.22, 21.1], [1.07, 3.93, 21.92], [1.06, 7.1, 21.96], [-1.48, 10.74, 22.37], [-1.43, 7.64, 22.3], [2.33, 5.41, 23.29], [-0.22, 1.64, 24.03], [-0.15, 14.53, 23.54], [-0.04, 3.64, 23.92], [-0.71, 12.71, 23.99], [-2.84, 8.94, 23.61], [1.69, 3.51, 24.36], [1.88, 7.34, 24.34], [-1.66, 3.58, 6.73], [3.56, 7.52, 6.73], [-2.44, 5.55, 7.41], [0.44, 9.25, 7.46], [-0.12, 7.5, 7.73], [-0.12, 11.01, 7.73], [-0.23, 5.55, 7.69], [2.64, 9.26, 7.79], [1.51, 11.4, 8.67], [-3.7, 7.11, 8.68], [-1.05, 3.39, 9.28], [4.16, 7.71, 9.28], [0.11, 12.96, 10.01], [2.17, 9.25, 10.17], [2.6, 7.42, 10.27], [2.6, 11.09, 10.27], [-2.19, 5.55, 10.35], [-0.04, 1.85, 10.57], [1.1, 11.42, 11.39], [-4.12, 7.09, 11.39], [-1.54, 3.39, 11.84], [3.68, 7.72, 11.84], [-2.66, 5.55, 12.7], [0.4, 9.25, 12.84], [0.0, 7.4, 12.92], [0.0, 11.1, 12.92], [-0.4, 5.55, 13.0], [2.66, 9.25, 13.13], [1.49, 11.4, 14.05], [-3.73, 7.1, 14.05], [-1.12, 3.4, 14.43], [4.1, 7.7, 14.43], [0.05, 12.95, 15.34], [2.21, 9.25, 15.48], [2.61, 7.4, 15.56], [2.61, 11.1, 15.56], [-2.21, 5.55, 15.64], [-0.05, 1.85, 15.77], [1.12, 11.4, 16.69], [-4.1, 7.1, 16.69], [-1.49, 3.4, 17.07], [3.73, 7.7, 17.07], [-2.66, 5.55, 17.98], [0.4, 9.25, 18.11], [0.0, 7.4, 18.2], [0.0, 11.1, 18.2], [-0.4, 5.55, 18.28], [2.66, 9.25, 18.41], [1.5, 11.39, 19.31], [-3.74, 7.08, 19.32], [-1.12, 3.4, 19.75], [4.09, 7.72, 19.73], [-0.0, 13.0, 20.57], [2.27, 9.29, 20.92], [2.59, 7.37, 20.88], [-2.63, 3.75, 20.84], [-2.2, 5.56, 20.91], [-0.09, 1.89, 21.14], [1.07, 11.5, 21.9], [-4.15, 7.2, 21.99], [-1.34, 3.53, 22.53], [3.75, 7.54, 22.36], [-2.39, 5.66, 23.3], [0.35, 9.35, 23.46], [0.08, 7.53, 23.67], [0.1, 11.16, 23.4], [-0.11, 5.61, 24.03], [2.61, 9.31, 23.61], [1.87, 11.34, 24.3], [-3.86, 6.87, 24.39], [-0.29, 3.71, 36.54], [-2.32, 4.12, 36.59], [-2.32, 4.12, 34.54], [-0.29, 3.71, 34.54], [-0.29, 3.71, 32.47], [-2.31, 4.12, 32.47], [-2.32, 4.11, 30.37], [-0.28, 3.7, 30.35], [-0.3, 3.72, 28.23], [-2.33, 4.08, 28.32], [-2.55, 4.09, 26.06], [-0.53, 3.68, 25.89], [2.02, 5.35, 36.54], [-0.0, 5.76, 36.59], [0.0, 5.77, 34.54], [2.03, 5.36, 34.54], [2.03, 5.36, 32.47], [0.0, 5.77, 32.47], [0.01, 5.74, 30.38], [2.02, 5.35, 30.38], [2.04, 5.35, 28.24], [0.0, 5.72, 28.28], [-0.07, 5.66, 26.02], [2.09, 5.34, 26.18], [4.34, 7.0, 36.54], [2.31, 7.41, 36.59], [2.32, 7.41, 34.54], [4.35, 7.0, 34.54], [4.35, 7.0, 32.47], [2.32, 7.41, 32.47], [2.32, 7.41, 30.37], [4.35, 7.02, 30.38], [4.34, 7.01, 28.25], [2.32, 7.41, 28.31], [2.25, 7.38, 26.12], [4.35, 7.08, 26.13], [-3.77, 8.64, 36.54], [-0.58, 1.65, 36.59], [-0.58, 1.65, 34.54], [-3.76, 8.65, 34.54], [-3.76, 8.65, 32.47], [-0.58, 1.65, 32.47], [-0.57, 1.66, 30.36], [-3.77, 8.66, 30.37], [-3.73, 8.66, 28.23], [-0.57, 1.67, 28.23], [-0.42, 1.62, 26.05], [-3.65, 8.74, 26.2], [-1.45, 10.29, 36.54], [1.74, 3.3, 36.59], [1.74, 3.3, 34.54], [-1.45, 10.29, 34.54], [-1.45, 10.29, 32.47], [1.74, 3.3, 32.47], [1.74, 3.3, 30.37], [-1.45, 10.29, 30.38], [-1.44, 10.34, 28.29], [1.75, 3.3, 28.25], [1.99, 3.32, 26.14], [-1.31, 10.39, 26.12], [0.87, 11.93, 36.54], [-1.16, 12.34, 36.59], [-1.16, 12.35, 34.54], [0.87, 11.94, 34.54], [0.87, 11.94, 32.47], [-1.16, 12.35, 32.47], [-1.16, 12.36, 30.39], [0.87, 11.94, 30.41], [0.86, 11.98, 28.3], [-1.16, 12.38, 28.38], [-1.05, 12.44, 26.02], [0.79, 12.06, 26.38], [-2.03, 6.18, 36.54], [-4.06, 6.59, 36.59], [-4.05, 6.59, 34.54], [-2.03, 6.18, 34.54], [-2.02, 6.18, 32.47], [-4.05, 6.59, 32.47], [-4.05, 6.61, 30.37], [-2.02, 6.17, 30.38], [-2.02, 6.12, 28.27], [-4.04, 6.63, 28.32], [-4.0, 6.6, 26.17], [-2.03, 6.05, 26.2], [0.29, 7.82, 36.54], [-1.74, 8.23, 36.59], [-1.74, 8.23, 34.54], [0.29, 7.82, 34.54], [0.29, 7.82, 32.47], [-1.74, 8.23, 32.47], [-1.74, 8.23, 30.36], [0.3, 7.81, 30.39], [0.26, 7.73, 28.29], [-1.72, 8.23, 28.32], [-1.63, 8.02, 26.03], [0.26, 7.75, 26.27], [2.6, 9.47, 36.54], [0.58, 9.88, 36.59], [0.58, 9.88, 34.54], [2.61, 9.47, 34.54], [2.61, 9.47, 32.47], [0.58, 9.88, 32.47], [0.58, 9.87, 30.36], [2.61, 9.46, 30.37], [2.63, 9.46, 28.24], [0.58, 9.86, 28.32], [0.51, 9.8, 26.35], [2.46, 9.44, 26.13]], "largest_force_eV_per_A": 0.132}, "notes_on_the_results": {"warnings": ["Relaxation hadn't settled in the joined cell (0.13 eV/Å)."]}, "run_times": ["structure search with the learned potential PET-MAD and D3 (248 atoms): 795 s on 16 vCPUs (AMD EPYC).", "r²SCAN+rVV10 potentials and edges of a bulk crystal in our DFT code (20 atoms): 5 s on 16 vCPUs (AMD EPYC).", "HSE06 band edges of a bulk crystal in our DFT code (20 atoms): 28 s on 16 vCPUs (AMD EPYC).", "r²SCAN+rVV10 relaxation of a slab in our DFT code, 7 runs (140 to 248 atoms): 349 to 7,719 s each on 16 vCPUs (AMD EPYC, Intel Xeon).", "r²SCAN+rVV10 single point of a slab in our DFT code, 3 runs (140 to 248 atoms): 282 to 6,130 s each on 16 vCPUs (AMD EPYC).", "r²SCAN+rVV10 relaxation of a slab in our DFT code, 2 runs (108 atoms): 90 to 95 s each on 16 vCPUs (AMD EPYC, Intel Xeon).", "r²SCAN+rVV10 single point of a slab in our DFT code, 2 runs (108 atoms): 82 to 83 s each on 16 vCPUs (AMD EPYC)."]}